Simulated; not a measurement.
{"formula": "IrPd5", "space_group": "Cmmm", "property": "Bader charges", "method": {"name": "r²SCAN, with Bader's analysis of the density", "program": "our DFT code", "known_error": "In our tests on over 100 crystals, our DFT code's and VASP's mean charges of an element differed by 0.01 e in the median, and by about 0.3 e at most, in perchlorates, where our DFT code's match a calculation with all the electrons."}, "notes": ["A Bader charge is not an oxidation state: in a salt it's usually smaller, and in an alloy it also counts how the atoms share the space.", "Our own script averages the atoms' charges, and gives any maximum of the density on a bond between two like atoms of a non-metal or metalloid to those atoms.", "Electrons between the atoms, as in an electride, count as an atom's unless the density has a maximum there.", "The values leave out spin–orbit coupling.", "The remaining notes are on the crystal's structure and ground state.", "The magnetic orders were compared without spin–orbit coupling, which is strong on Ir, and can change which is lowest."], "caution": "The crystal's structure or ground state is in some doubt; see the notes after the results.", "structure": {"cell": {"a": 3.913, "b": 11.666, "c": 3.886}, "sites": [["Ir", "2a", 0, 0, 0], ["Pd", "2c", 0.5, 0, 0.5], ["Pd", "4i", 0, 0.3355, 0], ["Pd", "4j", 0, 0.164, 0.5]], "relaxed_in": "r²SCAN", "starting_structure": "a guess, made by putting other elements into a known structure and scaling its cell"}, "values": {"mean_charges_e": {"Ir": -0.04, "Pd": 0.01}, "mean_basin_volumes_Å3": {"Ir": 16.3, "Pd": 14.5}}, "ground_state": {"method": "r²SCAN", "program": "our DFT code", "energy_above_hull_meV_per_atom": 100, "magnetic_order": "ferromagnetic", "kind_of_order_is_decided_in_this_method": false}, "notes_on_the_results": {"notes": ["The remaining notes are on the crystal's structure and ground state.", "The magnetic order is undecided, since the lowest states are too close to rank with confidence. DFT often gives a metal weak moments that the real one lacks, so this one's may not be real.", "Spin–orbit coupling takes the ground state's largest spin moment from 0.62 to 0.22 μB."]}, "run_times": {"this_property": ["Our DFT code, r²SCAN single point with Bader charges (6 atoms, 972 k-points, spin-polarised): 1.7 min on 4 vCPUs (AMD EPYC)."]}}